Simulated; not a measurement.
{"material": "Pm-3m HfRu(110) on R3m MoS₂(0001)", "family": "metals on semiconductors and insulators", "design": {"substrate": "MoS2 R3m", "film": "HfRu", "fit": 1}, "method": "One abrupt interface between two stoichiometric slabs in vacuum, at 0 K, with the film strained to the substrate. Indices are on the axes of each space group's standard setting. Each crystal was relaxed beforehand in r²SCAN+rVV10 in VASP. The learned potential PET-MAD ranked its faces and endings, and with D3 chose the arrangement, and but for magnetic metals and some other magnets set the film's thinning and inner displacements and each slab's far face, which DFT holds as they are. r²SCAN+rVV10 in our DFT code (PAW, 480 eV, dipole correction) relaxed up to 6 Å on each side of the interface, and the same atoms of each slab alone, for up to three pairs of endings. The values are those of the pair with the highest work of separation less the cost of its two cuts, which is the potential's less what the bare slabs gain in DFT. Band edges are those of the unstrained bulk crystals in HSE06, plus any spin–orbit shift from r²SCAN in VASP, lined up by the atoms' potentials in each slab's middle, and followed to the interface along any field there.", "check_against_measurements": {"summary": "The barriers were compared with published measurements on 249 pairs, whatever face was measured and with a pair's two barriers related by its measured gap, and were 0.45 eV off for electrons and 0.53 for holes (root mean square), with the largest misses on wide gaps. Their differences between two substrates under one metal beat predicting none, though for electrons only narrowly without the gaps of over 5 eV, but those between two metals on one substrate didn't: they were 0.44 eV off against 0.38, though 70% of those measured at 0.2 eV or more had the right sign. The works were compared with those of 62 pairs, mostly from liquid drops on ceramics or glass and then raised by 28% (the median by which the solid metals' calculated surface energies exceed their liquids' measured surface tensions), and were 0.76 J/m² too high on average, most of all on nitrides, SiC and diamond, and their differences were worse than predicting none (1.04 against 0.54 J/m²). The dipole is unchecked. Where two metals' barriers were calculated to differ by 0.65 eV or more, the measured difference was typically a third of that, so a ranking of metals is the calculation's, and may not hold in real contacts. The 25 electron barriers that were calculated at 0.6 eV or less, with 1.5 eV or more for holes, were 0.5 eV too low on average. About a fifth of the library was added after this comparison: most of its magnets, ordered alloys and semimetals, every crystal of over 24 atoms, and those with Pr, Nd or a noble gas. Eleven electron barriers with those metals, seven of them Cr's, were then 0.77 eV off, or 0.43 without Cr on BN, which was 2.2 eV too low. Three more were stopped unfinished.", "properties": {"electron barrier": {"bar": "missed, with an error in a change of substrate of 0.63 eV, against a bar of 0.40 and 1.31 for predicting no change", "least_change_taken_as_resolved": "0.65 eV"}, "hole barrier": {"bar": "missed, with an error in a change of substrate of 0.80 eV, against a bar of 0.40 and 1.71 for predicting no change", "least_change_taken_as_resolved": "0.8 eV"}}, "failed": {"a barrier's change between two metals on one substrate": "an error of 0.44 eV, against a bar of 0.40 and 0.38 for predicting no change", "work of separation": "an error in a change of 1.04 J/m², against a bar of 0.45 and 0.54 for predicting no change"}}, "known_limit": "Against measurements of liquid metals on crystals with a gap, this method's works of separation did worse than predicting no change. They are those of ideal, clean faces, and can be many times the measured ones, above all on diamond, SiC and nitrides. Our DFT code often warns that a k-mesh, which is shifted off Γ, lacks the crystal's symmetry. For 107 bulk crystals with that warning, the HSE06 gaps were within 0.1 eV of VASP's. Its effect on the slabs is untested.", "warnings": ["Nothing tests how far the two crystals would react in time, or whether this interface could be grown. Other faces, endings or oxygen contents can give very different values."], "substrate": {"formula": "MoS2", "space_group": "R3m", "lattice_lengths_A": [3.178, 3.178, 18.608], "face": "(0001)", "cells_in_the_ending": 1, "outer_planes_before_relaxing": "S, Mo at 1.6 Å", "on_the_relaxed_bare_face": "each element's outermost atom lies at a depth of 0.0 Å for S and 1.6 Å for Mo", "hse06_gap_eV": 1.41, "r2scan_rvv10_gap_without_spin_orbit_coupling_eV": 1.02, "spin_orbit_coupling_included": true, "bare_ionisation_energy_eV": 5.74, "bare_electron_affinity_eV": 4.33}, "film": {"formula": "HfRu", "space_group": "Pm-3m", "lattice_lengths_A": [3.219, 3.219, 3.219], "face": "(110)", "cells_in_the_ending": 1, "outer_planes_before_relaxing": "HfRu, HfRu at 2.3 Å", "on_the_relaxed_bare_face": "each element's outermost atom lies at a depth of 0.0 Å for Hf and 0.2 Å for Ru", "note": "The lattice lengths are the unstrained crystal's, and the bare levels the strained film's.", "bare_work_function_eV": 4.49}, "fit": "6 cells of HfRu(110) on 10 of MoS₂(0001), with [1-11] along [10-10], in 87.4 Å² and 192 atoms; the film is strained by +0.7% and −1.3% in the plane and +0.4% along its normal", "values": {"electron_barrier_eV": 0.65, "hole_barrier_eV": 0.76, "work_of_separation_J_per_m2": 1.57, "shortest_distance_across_A": 2.3, "interface_dipole_eV": -0.49}, "standard_errors": {}, "definitions": {"electron_barrier_eV": "The substrate's conduction edge less the Fermi level.", "hole_barrier_eV": "The Fermi level less the substrate's valence edge.", "work_of_separation_J_per_m2": "The energy to part the interface into two relaxed slabs, with the film still strained.", "shortest_distance_across_A": "The shortest distance between an atom of the substrate and one of the film.", "interface_dipole_eV": "How far joining raises the film's levels against the substrate's, from where a common vacuum level puts them."}, "search": ["the learned potential PET-MAD, with D3's dispersion, relaxed 32 placings, and has a work of separation of 1.87 J/m² for this one", "MoS₂ ends, before relaxing and in one cell of its face, in S, Mo at 1.6 Å", "HfRu ends, before relaxing and in one cell of its face, in HfRu, HfRu at 2.3 Å"], "other_endings": [], "bonding": "shortest distance across 2.30 Å (Ru–S, the film's atom first); contacts within 1.17 times their covalent radii and 0.7 Å of both atoms' shortest: Ru–S 6.9 per nm² at 2.30–2.70 Å, Hf–S 12.6 per nm² at 2.54–3.05 Å", "structure": {"cell_A": [[0.0, 5.504, 0.0], [-15.888, 0.0, 0.0], [0.0, 0.0, 50.4]], "symbols": "S Mo S S Mo S S Mo S S Mo S S Mo S S Mo S S Mo S S Mo S S Mo S S Mo S S Mo S S Mo S S Mo S S Mo S S Mo S S Mo S S Mo S S Mo S S Mo S S Mo S S Mo S S Mo S S Mo S S Mo S S Mo S S Mo S S Mo S S Mo S S Mo S S Mo S S Mo S S Mo S S Mo S S Mo S S Mo S S Mo S S Mo S S Mo S S Mo S S Mo S Hf Ru Hf Ru Hf Ru Hf Ru Hf Ru Hf Ru Hf Ru Hf Ru Hf Ru Hf Ru Hf Ru Hf Ru Hf Ru Hf Ru Hf Ru Hf Ru Hf Ru Hf Ru Hf Ru Hf Ru Hf Ru Hf Ru Hf Ru Hf Ru Hf Ru Hf Ru Hf Ru Hf Ru Hf Ru Hf Ru Hf Ru Hf Ru Hf Ru Hf Ru Hf Ru Hf Ru", "substrate_atoms": 120, "positions_from_the_learned_potential_A": [[-11.12, 0.93, 7.52], [-11.12, 2.76, 9.08], [-11.12, 0.93, 10.63], [-12.71, 0.0, 13.66], [-12.71, 1.83, 15.22], [-12.71, 0.0, 16.77], [-12.71, 1.83, 19.87], [-11.12, 0.92, 21.42], [-12.71, 1.83, 22.98], [-11.08, 0.94, 26.12], [-11.13, 2.82, 27.61], [-11.27, 0.93, 29.27], [-12.71, 3.68, 7.52], [-12.71, 0.01, 9.08], [-12.71, 3.68, 10.63], [-14.3, 2.75, 13.66], [-14.3, 4.59, 15.22], [-14.3, 2.75, 16.77], [-14.3, 4.59, 19.87], [-12.71, 3.67, 21.42], [-14.3, 4.59, 22.98], [-12.65, 3.73, 25.99], [-12.82, 0.06, 27.55], [-12.82, 3.76, 29.18], [-7.95, 0.93, 7.52], [-7.95, 2.76, 9.08], [-7.95, 0.93, 10.63], [-9.53, 0.0, 13.66], [-9.53, 1.83, 15.22], [-9.53, 0.0, 16.77], [-9.53, 1.83, 19.87], [-7.94, 0.92, 21.42], [-9.53, 1.83, 22.98], [-7.99, 0.89, 26.07], [-8.02, 2.69, 27.63], [-7.83, 0.95, 29.33], [-9.53, 3.68, 7.52], [-9.54, 0.01, 9.08], [-9.53, 3.68, 10.63], [-11.12, 2.75, 13.66], [-11.12, 4.59, 15.22], [-11.12, 2.75, 16.77], [-11.12, 4.59, 19.87], [-9.53, 3.67, 21.42], [-11.12, 4.59, 22.98], [-9.54, 3.72, 26.1], [-9.48, 5.5, 27.71], [-9.56, 3.62, 29.26], [-4.77, 0.93, 7.52], [-4.77, 2.76, 9.08], [-4.77, 0.93, 10.63], [-6.36, 0.0, 13.66], [-6.36, 1.83, 15.22], [-6.36, 0.0, 16.77], [-6.36, 1.83, 19.87], [-4.77, 0.92, 21.42], [-6.36, 1.83, 22.98], [-4.81, 0.88, 25.99], [-4.63, 2.62, 27.6], [-4.67, 0.69, 29.24], [-6.36, 3.68, 7.52], [-6.36, 0.01, 9.08], [-6.36, 3.68, 10.63], [-7.94, 2.75, 13.66], [-7.94, 4.59, 15.22], [-7.94, 2.75, 16.77], [-7.94, 4.59, 19.87], [-6.36, 3.67, 21.42], [-7.94, 4.59, 22.98], [-6.34, 3.61, 26.11], [-6.34, 0.05, 27.6], [-6.31, 3.61, 29.07], [-1.59, 0.93, 7.52], [-1.59, 2.76, 9.08], [-1.59, 0.93, 10.63], [-3.18, 0.0, 13.66], [-3.18, 1.83, 15.22], [-3.18, 0.0, 16.77], [-3.18, 1.83, 19.87], [-1.59, 0.92, 21.42], [-3.18, 1.83, 22.98], [-1.64, 0.87, 25.85], [-1.6, 2.74, 27.39], [-1.57, 0.89, 28.86], [-3.18, 3.68, 7.52], [-3.18, 0.01, 9.08], [-3.18, 3.68, 10.63], [-4.77, 2.75, 13.66], [-4.77, 4.59, 15.22], [-4.77, 2.75, 16.77], [-4.77, 4.59, 19.87], [-3.18, 3.67, 21.42], [-4.77, 4.59, 22.98], [-3.25, 3.6, 25.92], [-3.23, 5.4, 27.48], [-2.98, 3.6, 29.19], [-14.3, 0.93, 7.52], [-14.3, 2.76, 9.08], [-14.3, 0.93, 10.63], [-0.0, 0.0, 13.66], [-0.0, 1.83, 15.22], [-15.89, 0.0, 16.77], [-0.0, 1.83, 19.87], [-14.3, 0.92, 21.42], [-15.89, 1.83, 22.98], [-14.24, 0.94, 25.86], [-14.29, 2.74, 27.42], [-14.46, 1.01, 29.11], [-0.0, 3.68, 7.52], [-0.0, 0.01, 9.08], [-0.0, 3.68, 10.63], [-1.59, 2.75, 13.66], [-1.59, 4.59, 15.22], [-1.59, 2.75, 16.77], [-1.59, 4.59, 19.87], [-0.0, 3.67, 21.42], [-1.59, 4.59, 22.98], [-15.87, 3.65, 25.83], [-15.85, 0.02, 27.36], [-15.88, 3.7, 28.88], [-11.04, 4.23, 42.88], [-13.7, 3.31, 42.65], [-12.37, 2.39, 40.57], [-12.37, 5.15, 40.52], [-11.05, 4.23, 38.23], [-13.7, 3.31, 38.23], [-12.38, 2.38, 35.95], [-12.38, 5.14, 35.94], [-11.05, 4.22, 33.65], [-13.7, 3.28, 33.6], [-12.31, 2.34, 31.29], [-12.33, 5.06, 31.47], [-13.69, 0.56, 42.88], [-0.46, 5.14, 42.65], [-15.02, 4.23, 40.57], [-15.02, 1.48, 40.52], [-13.7, 0.56, 38.23], [-0.46, 5.15, 38.23], [-15.02, 4.22, 35.95], [-15.02, 1.47, 35.93], [-13.69, 0.53, 33.62], [-0.44, 5.14, 33.61], [-15.05, 4.14, 31.3], [-14.93, 1.37, 31.39], [-3.1, 4.23, 42.88], [-5.75, 3.31, 42.65], [-4.43, 2.39, 40.57], [-4.43, 5.15, 40.52], [-3.11, 4.23, 38.23], [-5.75, 3.31, 38.23], [-4.42, 2.41, 35.96], [-4.42, 5.15, 35.95], [-3.12, 4.24, 33.63], [-5.75, 3.34, 33.63], [-4.48, 2.5, 31.14], [-4.48, 5.28, 31.49], [-0.45, 2.4, 42.88], [-3.1, 1.47, 42.65], [-1.78, 0.56, 40.57], [-1.78, 3.31, 40.52], [-0.46, 2.39, 38.23], [-3.11, 1.48, 38.23], [-1.78, 0.56, 35.95], [-1.77, 3.32, 35.95], [-0.46, 2.4, 33.64], [-3.1, 1.51, 33.63], [-1.77, 0.62, 31.4], [-1.87, 3.41, 31.45], [-5.75, 0.56, 42.88], [-8.4, 5.14, 42.65], [-7.07, 4.23, 40.57], [-7.08, 1.48, 40.52], [-5.75, 0.56, 38.23], [-8.4, 5.15, 38.23], [-7.07, 4.24, 35.96], [-7.07, 1.49, 35.97], [-5.73, 0.6, 33.66], [-8.41, 5.14, 33.68], [-7.07, 4.22, 31.42], [-7.11, 1.49, 31.56], [-8.4, 2.4, 42.88], [-11.05, 1.47, 42.65], [-9.72, 0.56, 40.57], [-9.72, 3.31, 40.52], [-8.4, 2.39, 38.23], [-11.05, 1.48, 38.23], [-9.73, 0.55, 35.96], [-9.74, 3.3, 35.96], [-8.41, 2.37, 33.7], [-11.04, 1.46, 33.61], [-9.68, 0.53, 31.27], [-9.68, 3.31, 31.52]], "relaxed_positions_A": [[-11.12, 0.93, 7.52], [-11.12, 2.76, 9.08], [-11.12, 0.93, 10.63], [-12.71, 0.0, 13.66], [-12.71, 1.83, 15.22], [-12.71, 0.0, 16.77], [-12.71, 1.83, 19.87], [-11.12, 0.92, 21.42], [-12.71, 1.83, 22.98], [-11.08, 0.88, 26.22], [-11.09, 2.74, 27.68], [-11.34, 0.91, 29.49], [-12.71, 3.68, 7.52], [-12.71, 0.01, 9.08], [-12.71, 3.68, 10.63], [-14.3, 2.75, 13.66], [-14.3, 4.59, 15.22], [-14.3, 2.75, 16.77], [-14.3, 4.59, 19.87], [-12.71, 3.67, 21.42], [-14.3, 4.59, 22.98], [-12.63, 3.71, 26.08], [-12.82, 0.06, 27.65], [-12.8, 3.65, 29.14], [-7.95, 0.93, 7.52], [-7.95, 2.76, 9.08], [-7.95, 0.93, 10.63], [-9.53, 0.0, 13.66], [-9.53, 1.83, 15.22], [-9.53, 0.0, 16.77], [-9.53, 1.83, 19.87], [-7.94, 0.92, 21.42], [-9.53, 1.83, 22.98], [-7.97, 0.87, 26.25], [-7.99, 2.72, 27.75], [-7.84, 0.96, 29.5], [-9.53, 3.68, 7.52], [-9.54, 0.01, 9.08], [-9.53, 3.68, 10.63], [-11.12, 2.75, 13.66], [-11.12, 4.59, 15.22], [-11.12, 2.75, 16.77], [-11.12, 4.59, 19.87], [-9.53, 3.67, 21.42], [-11.12, 4.59, 22.98], [-9.52, 3.72, 26.22], [-9.53, 5.52, 27.85], [-9.57, 3.62, 29.36], [-4.77, 0.93, 7.52], [-4.77, 2.76, 9.08], [-4.77, 0.93, 10.63], [-6.36, 0.0, 13.66], [-6.36, 1.83, 15.22], [-6.36, 0.0, 16.77], [-6.36, 1.83, 19.87], [-4.77, 0.92, 21.42], [-6.36, 1.83, 22.98], [-4.81, 0.91, 26.15], [-4.65, 2.67, 27.77], [-4.65, 0.73, 29.39], [-6.36, 3.68, 7.52], [-6.36, 0.01, 9.08], [-6.36, 3.68, 10.63], [-7.94, 2.75, 13.66], [-7.94, 4.59, 15.22], [-7.94, 2.75, 16.77], [-7.94, 4.59, 19.87], [-6.36, 3.67, 21.42], [-7.94, 4.59, 22.98], [-6.33, 3.62, 26.25], [-6.32, 0.02, 27.75], [-6.32, 3.62, 29.26], [-1.59, 0.93, 7.52], [-1.59, 2.76, 9.08], [-1.59, 0.93, 10.63], [-3.18, 0.0, 13.66], [-3.18, 1.83, 15.22], [-3.18, 0.0, 16.77], [-3.18, 1.83, 19.87], [-1.59, 0.92, 21.42], [-3.18, 1.83, 22.98], [-1.65, 0.88, 25.98], [-1.59, 2.75, 27.51], [-1.54, 0.9, 29.01], [-3.18, 3.68, 7.52], [-3.18, 0.01, 9.08], [-3.18, 3.68, 10.63], [-4.77, 2.75, 13.66], [-4.77, 4.59, 15.22], [-4.77, 2.75, 16.77], [-4.77, 4.59, 19.87], [-3.18, 3.67, 21.42], [-4.77, 4.59, 22.98], [-3.26, 3.61, 26.06], [-3.2, 5.43, 27.61], [-2.93, 3.64, 29.33], [-14.3, 0.93, 7.52], [-14.3, 2.76, 9.08], [-14.3, 0.93, 10.63], [0.0, 0.0, 13.66], [0.0, 1.83, 15.22], [-15.89, 0.0, 16.77], [0.0, 1.83, 19.87], [-14.3, 0.92, 21.42], [-15.89, 1.83, 22.98], [-14.25, 0.9, 25.93], [-14.28, 2.7, 27.47], [-14.45, 1.0, 29.24], [-0.0, 3.68, 7.52], [-0.0, 0.01, 9.08], [-0.0, 3.68, 10.63], [-1.59, 2.75, 13.66], [-1.59, 4.59, 15.22], [-1.59, 2.75, 16.77], [-1.59, 4.59, 19.87], [0.0, 3.67, 21.42], [-1.59, 4.59, 22.98], [-15.88, 3.65, 25.93], [-15.85, 0.02, 27.46], [-15.83, 3.68, 29.0], [-11.02, 4.37, 43.03], [-13.67, 3.45, 42.8], [-12.34, 2.53, 40.73], [-12.35, 5.28, 40.68], [-11.02, 4.36, 38.39], [-13.67, 3.45, 38.39], [-12.35, 2.53, 36.1], [-12.35, 5.28, 36.11], [-11.03, 4.37, 33.81], [-13.69, 3.42, 33.8], [-12.3, 2.54, 31.44], [-12.37, 5.2, 31.67], [-13.67, 0.7, 43.03], [-0.43, 5.28, 42.8], [-14.99, 4.36, 40.73], [-14.99, 1.61, 40.68], [-13.67, 0.7, 38.39], [-0.43, 5.28, 38.39], [-14.99, 4.36, 36.1], [-15.0, 1.61, 36.1], [-13.66, 0.68, 33.78], [-0.43, 5.27, 33.8], [-15.04, 4.27, 31.45], [-14.9, 1.5, 31.56], [-3.07, 4.37, 43.03], [-5.73, 3.45, 42.8], [-4.4, 2.53, 40.73], [-4.4, 5.28, 40.68], [-3.08, 4.36, 38.39], [-5.73, 3.45, 38.39], [-4.4, 2.54, 36.12], [-4.4, 5.29, 36.13], [-3.09, 4.36, 33.81], [-5.73, 3.47, 33.83], [-4.47, 2.63, 31.33], [-4.46, 5.39, 31.66], [-0.43, 2.53, 43.03], [-3.08, 1.61, 42.8], [-1.75, 0.7, 40.73], [-1.75, 3.45, 40.68], [-0.43, 2.53, 38.39], [-3.08, 1.61, 38.39], [-1.76, 0.7, 36.1], [-1.75, 3.45, 36.11], [-0.43, 2.53, 33.8], [-3.08, 1.63, 33.83], [-1.74, 0.74, 31.56], [-1.87, 3.53, 31.63], [-5.72, 0.7, 43.03], [-8.37, 5.28, 42.8], [-7.05, 4.36, 40.73], [-7.05, 1.61, 40.68], [-5.73, 0.7, 38.39], [-8.38, 5.28, 38.39], [-7.05, 4.37, 36.12], [-7.05, 1.62, 36.13], [-5.71, 0.73, 33.84], [-8.39, 5.28, 33.86], [-7.04, 4.37, 31.58], [-7.05, 1.64, 31.72], [-8.37, 2.53, 43.03], [-11.02, 1.61, 42.8], [-9.7, 0.7, 40.73], [-9.7, 3.45, 40.68], [-8.38, 2.53, 38.39], [-11.02, 1.61, 38.39], [-9.71, 0.69, 36.12], [-9.71, 3.44, 36.13], [-8.39, 2.51, 33.85], [-11.01, 1.62, 33.81], [-9.68, 0.66, 31.41], [-9.65, 3.46, 31.66]], "largest_force_eV_per_A": 0.067}, "run_times": ["structure search with the learned potential PET-MAD and D3 (192 atoms): 229 s on 16 vCPUs (AMD EPYC).", "r²SCAN+rVV10 potentials and edges of a bulk crystal in our DFT code (3 atoms): 9 s on 16 vCPUs (AMD EPYC).", "HSE06 band edges of a bulk crystal in our DFT code (3 atoms): 17 s on 16 vCPUs (AMD EPYC).", "r²SCAN+rVV10 relaxation of a slab in our DFT code, 3 runs (72 to 192 atoms): 59 to 3,373 s each on 16 vCPUs (AMD EPYC, Intel Xeon).", "r²SCAN+rVV10 single point of a slab in our DFT code (192 atoms): 283 s on 60 vCPUs (AMD EPYC).", "r²SCAN+rVV10 single point of a slab in our DFT code, 2 runs (72 to 120 atoms): 81 to 134 s each on 16 vCPUs (AMD EPYC)."]}